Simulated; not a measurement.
{"material": "Cmcm ZrSi₂(010) on Pnnm OsAs₂(010)", "family": "metals on semiconductors and insulators", "design": {"substrate": "OsAs2", "film": "ZrSi2", "fit": 1}, "method": "One abrupt interface between two stoichiometric slabs in vacuum, at 0 K, with the film strained to the substrate. Indices are on the axes of each space group's standard setting. Each crystal was relaxed beforehand in r²SCAN+rVV10 in VASP. The learned potential PET-MAD ranked its faces and endings, and with D3 chose the arrangement, and but for magnetic metals and some other magnets set the film's thinning and inner displacements and each slab's far face, which DFT holds as they are. r²SCAN+rVV10 in our DFT code (PAW, 480 eV, dipole correction) relaxed up to 6 Å on each side of the interface, and the same atoms of each slab alone, for up to three pairs of endings. The values are those of the pair with the highest work of separation less the cost of its two cuts, which is the potential's less what the bare slabs gain in DFT. Band edges are those of the unstrained bulk crystals in HSE06, plus any spin–orbit shift from r²SCAN in VASP, lined up by the atoms' potentials in each slab's middle, and followed to the interface along any field there.", "check_against_measurements": {"summary": "The barriers were compared with published measurements on 249 pairs, whatever face was measured and with a pair's two barriers related by its measured gap, and were 0.45 eV off for electrons and 0.53 for holes (root mean square), with the largest misses on wide gaps. Their differences between two substrates under one metal beat predicting none, though for electrons only narrowly without the gaps of over 5 eV, but those between two metals on one substrate didn't: they were 0.44 eV off against 0.38, though 70% of those measured at 0.2 eV or more had the right sign. The works were compared with those of 62 pairs, mostly from liquid drops on ceramics or glass and then raised by 28% (the median by which the solid metals' calculated surface energies exceed their liquids' measured surface tensions), and were 0.76 J/m² too high on average, most of all on nitrides, SiC and diamond, and their differences were worse than predicting none (1.04 against 0.54 J/m²). The dipole is unchecked. Where two metals' barriers were calculated to differ by 0.65 eV or more, the measured difference was typically a third of that, so a ranking of metals is the calculation's, and may not hold in real contacts. The 25 electron barriers that were calculated at 0.6 eV or less, with 1.5 eV or more for holes, were 0.5 eV too low on average. About a fifth of the library was added after this comparison: most of its magnets, ordered alloys and semimetals, every crystal of over 24 atoms, and those with Pr, Nd or a noble gas. Eleven electron barriers with those metals, seven of them Cr's, were then 0.77 eV off, or 0.43 without Cr on BN, which was 2.2 eV too low. Three more were stopped unfinished.", "properties": {"electron barrier": {"bar": "missed, with an error in a change of substrate of 0.63 eV, against a bar of 0.40 and 1.31 for predicting no change", "least_change_taken_as_resolved": "0.65 eV"}, "hole barrier": {"bar": "missed, with an error in a change of substrate of 0.80 eV, against a bar of 0.40 and 1.71 for predicting no change", "least_change_taken_as_resolved": "0.8 eV"}}, "failed": {"a barrier's change between two metals on one substrate": "an error of 0.44 eV, against a bar of 0.40 and 0.38 for predicting no change", "work of separation": "an error in a change of 1.04 J/m², against a bar of 0.45 and 0.54 for predicting no change"}}, "known_limit": "Against measurements of liquid metals on crystals with a gap, this method's works of separation did worse than predicting no change. They are those of ideal, clean faces, and can be many times the measured ones, above all on diamond, SiC and nitrides.", "warnings": ["Nothing tests how far the two crystals would react in time, or whether this interface could be grown. Other faces, endings or oxygen contents can give very different values."], "caution": "Some of these results are doubtful; see the notes after them.", "substrate": {"formula": "OsAs2", "space_group": "Pnnm", "lattice_lengths_A": [5.411, 6.197, 3.027], "face": "(010)", "cells_in_the_ending": 1, "outer_planes_before_relaxing": "As, Os at 0.8 Å, As at 1.7 Å", "on_the_relaxed_bare_face": "each element's outermost atom lies at a depth of 0.0 Å for As and 1.0 Å for Os", "hse06_gap_eV": 1.25, "r2scan_rvv10_gap_without_spin_orbit_coupling_eV": 0.81, "spin_orbit_coupling_included": true, "bare_ionisation_energy_eV": 5.85, "bare_electron_affinity_eV": 4.59}, "film": {"formula": "ZrSi2", "space_group": "Cmcm", "lattice_lengths_A": [3.682, 14.811, 3.664], "face": "(010)", "cells_in_the_ending": 1, "outer_planes_before_relaxing": "Zr, Si at 0.8 Å, Si at 2.3 Å", "on_the_relaxed_bare_face": "each element's outermost atom lies at a depth of 0.0 Å for Zr and 0.3 Å for Si", "note": "The lattice lengths are the unstrained crystal's, and the bare levels the strained film's.", "bare_work_function_eV": 3.47}, "fit": "6 cells of ZrSi₂(010) on 5 of OsAs₂(010), with [102] along [10-2], in 81.9 Å² and 192 atoms; the film is strained by +2.2% and −1.0% in the plane and −0.3% along its normal", "values": {"electron_barrier_eV": 0.22, "hole_barrier_eV": 1.04, "work_of_separation_J_per_m2": 2.5, "shortest_distance_across_A": 2.61, "interface_dipole_eV": -1.33}, "standard_errors": {"electron_barrier_eV": 0.2, "hole_barrier_eV": 0.2, "interface_dipole_eV": 0.2}, "definitions": {"electron_barrier_eV": "The substrate's conduction edge less the Fermi level.", "hole_barrier_eV": "The Fermi level less the substrate's valence edge.", "work_of_separation_J_per_m2": "The energy to part the interface into two relaxed slabs, with the film still strained.", "shortest_distance_across_A": "The shortest distance between an atom of the substrate and one of the film.", "interface_dipole_eV": "How far joining raises the film's levels against the substrate's, from where a common vacuum level puts them.", "standard_errors": "Rough allowances for tied endings, a field in a slab, charge in r²SCAN's bands or a semimetal's gap on the k-mesh. They aren't statistical, and leave out the method's own error."}, "search": ["the learned potential PET-MAD, with D3's dispersion, relaxed 30 placings of 3 pairs of endings, and has a work of separation of 2.82 J/m² for this one", "OsAs₂ ends, before relaxing and in one cell of its face, in As, Os at 0.8 Å, As at 1.7 Å", "ZrSi₂ ends, before relaxing and in one cell of its face, in Zr, Si at 0.8 Å, Si at 2.3 Å"], "other_endings": ["in the same DFT with ZrSi₂ ending in Si₂, Zr at 2.1 Å, Si at 2.9 Å, which ranks 0.11 J/m² behind: electron barrier 0.11 eV, hole barrier 1.14 eV, dipole +0.32 eV and work of separation 2.29 J/m², with a bare work function of 5.02 eV for ZrSi₂ and Si–As nearest across (its joined cell's furthest atom, of Si, moved 0.50 Å; less sure, for charge in r²SCAN's own bands)", "in the same DFT with ZrSi₂ ending in Si, Zr at 0.8 Å, Si₂ at 2.9 Å, which ranks 0.45 J/m² behind: electron barrier 0.13 eV, hole barrier 1.12 eV, dipole −0.46 eV and work of separation 1.94 J/m², with a bare work function of 4.26 eV for ZrSi₂ and Si–As nearest across (its joined cell's furthest atom, of As, moved 0.40 Å; less sure, for charge in r²SCAN's own bands)"], "bonding": "shortest distance across 2.61 Å (Zr–As, the film's atom first); contacts within 1.17 times their covalent radii and 0.7 Å of both atoms' shortest: Zr–As 11.0 per nm² at 2.61–3.20 Å, Zr–Os 8.5 per nm² at 2.97–3.30 Å", "structure": {"cell_A": [[-6.055, 5.411, 0.0], [-9.082, -5.411, 0.0], [0.0, 0.0, 51.2]], "symbols": "As Os As As Os As As Os As As Os As As Os As As Os As As Os As As Os As As Os As As Os As As Os As As Os As As Os As As Os As As Os As As Os As As Os As As Os As As Os As As Os As As Os As As Os As As Os As As Os As As Os As As Os As As Os As As Os As As Os As As Os As As Os As As Os As As Os As As Os As As Os As As Os As As Os As As Os As As Os As As Os As Si Si Zr Si Si Zr Si Si Zr Si Si Zr Si Si Zr Si Si Zr Si Si Zr Si Si Zr Si Si Zr Si Si Zr Si Si Zr Si Si Zr Si Si Zr Si Si Zr Si Si Zr Si Si Zr Si Si Zr Si Si Zr Si Si Zr Si Si Zr Si Si Zr Si Si Zr Si Si Zr Si Si Zr", "substrate_atoms": 120, "positions_from_the_learned_potential_A": [[-6.06, -0.94, 6.69], [-4.54, -2.62, 7.71], [-12.11, 0.96, 8.39], [-4.54, -1.79, 9.88], [-12.11, 0.01, 10.69], [-10.59, 1.75, 11.52], [-6.05, -0.92, 12.95], [-4.54, -2.71, 13.78], [-12.11, 0.92, 14.6], [-4.54, -1.78, 16.05], [-12.11, -0.0, 16.87], [-10.6, 1.78, 17.7], [-6.05, -0.92, 19.14], [-4.54, -2.71, 19.97], [-12.11, 0.92, 20.8], [-4.54, -1.78, 22.24], [-12.11, -0.0, 23.07], [-10.6, 1.78, 23.9], [-6.05, -0.95, 25.33], [-4.54, -2.71, 26.18], [-12.12, 0.92, 27.02], [-4.56, -1.73, 28.44], [-12.15, 0.02, 29.33], [-10.54, 1.75, 29.99], [-3.03, -0.94, 6.69], [-7.57, 2.79, 7.71], [-9.08, 0.96, 8.39], [-7.57, 3.62, 9.88], [-9.08, 0.01, 10.69], [-7.57, 1.75, 11.52], [-3.03, -0.92, 12.95], [-7.57, 2.71, 13.78], [-9.08, 0.92, 14.6], [-7.57, 3.63, 16.05], [-9.08, 0.0, 16.87], [-7.57, 1.78, 17.7], [-3.03, -0.92, 19.14], [-7.57, 2.71, 19.97], [-9.08, 0.92, 20.8], [-7.57, 3.63, 22.24], [-9.08, 0.0, 23.07], [-7.57, 1.78, 23.9], [-3.04, -0.94, 25.33], [-7.56, 2.72, 26.15], [-9.07, 0.92, 26.97], [-7.58, 3.76, 28.33], [-9.03, 0.02, 29.24], [-7.52, 1.93, 29.86], [-6.06, 4.47, 6.69], [-4.54, 2.79, 7.71], [-6.05, 0.96, 8.39], [-4.54, 3.62, 9.88], [-6.05, 0.01, 10.69], [-4.54, 1.75, 11.52], [-6.05, 4.49, 12.95], [-4.54, 2.71, 13.78], [-6.05, 0.92, 14.6], [-4.54, 3.63, 16.05], [-6.05, -0.0, 16.87], [-4.54, 1.78, 17.7], [-6.05, 4.49, 19.14], [-4.54, 2.71, 19.97], [-6.05, 0.92, 20.8], [-4.54, 3.63, 22.24], [-6.05, -0.0, 23.07], [-4.54, 1.78, 23.9], [-6.06, 4.49, 25.33], [-4.55, 2.72, 26.17], [-6.04, 0.92, 26.99], [-4.55, 3.75, 28.37], [-6.09, 0.06, 29.28], [-4.52, 1.83, 29.93], [-12.11, -0.94, 6.69], [-10.6, -2.62, 7.71], [-3.03, 0.96, 8.39], [-10.59, -1.79, 9.88], [-3.03, 0.01, 10.69], [-10.59, -3.66, 11.52], [-12.11, -0.92, 12.95], [-10.6, -2.71, 13.78], [-3.03, 0.92, 14.6], [-10.6, -1.78, 16.05], [-3.03, -0.0, 16.87], [-10.6, -3.63, 17.7], [-12.11, -0.92, 19.14], [-10.6, -2.71, 19.97], [-3.03, 0.92, 20.8], [-10.6, -1.78, 22.24], [-3.03, -0.0, 23.07], [-10.6, -3.63, 23.9], [-12.11, -0.93, 25.33], [-10.61, -2.69, 26.17], [-3.03, 0.92, 26.99], [-10.6, -1.66, 28.37], [-3.04, -0.0, 29.28], [-10.69, -3.54, 29.92], [-9.08, -0.94, 6.69], [-7.57, -2.62, 7.71], [-9.08, -4.45, 8.39], [-7.57, -1.79, 9.88], [-9.08, -5.4, 10.69], [-7.57, -3.66, 11.52], [-9.08, -0.92, 12.95], [-7.57, -2.71, 13.78], [-9.08, -4.49, 14.6], [-7.57, -1.78, 16.05], [0.0, 0.0, 16.87], [-7.57, -3.63, 17.7], [-9.08, -0.92, 19.14], [-7.57, -2.71, 19.97], [-9.08, -4.49, 20.8], [-7.57, -1.78, 22.24], [0.0, 0.0, 23.07], [-7.57, -3.63, 23.9], [-9.08, -0.94, 25.32], [-7.57, -2.71, 26.17], [-9.1, -4.48, 27.01], [-7.55, -1.73, 28.39], [-9.08, -5.39, 29.34], [-7.58, -3.53, 30.0], [-4.36, 1.73, 44.51], [-6.62, 0.38, 44.5], [-6.12, 2.18, 42.34], [-4.86, -0.08, 41.62], [-5.62, 3.98, 40.05], [-4.36, 1.73, 39.27], [-12.93, -1.88, 37.14], [-6.12, 2.18, 37.13], [-6.63, 0.4, 35.0], [-4.36, 1.75, 34.17], [-6.13, 2.23, 32.65], [-12.95, -1.78, 31.84], [-8.9, -0.98, 44.51], [-11.16, -2.33, 44.5], [-10.66, -0.53, 42.34], [-9.4, -2.78, 41.62], [-10.16, 1.28, 40.05], [-8.9, -0.98, 39.27], [-8.39, 0.83, 37.14], [-10.66, -0.52, 37.13], [-11.17, -2.35, 35.01], [-8.89, -0.98, 34.22], [-10.67, -0.57, 32.61], [-8.42, 0.8, 32.01], [-7.89, 2.63, 44.51], [-10.15, 1.28, 44.5], [-9.66, 3.08, 42.34], [-8.39, 0.83, 41.62], [-3.1, -0.52, 40.05], [-7.89, 2.63, 39.27], [-7.38, 4.44, 37.14], [-9.65, 3.08, 37.13], [-10.16, 1.28, 35.01], [-7.89, 2.66, 34.17], [-9.67, 3.11, 32.65], [-7.47, 4.45, 31.72], [-12.43, -0.08, 44.51], [-5.61, 3.98, 44.5], [-14.2, 0.37, 42.34], [-12.94, -1.88, 41.62], [-7.64, -3.23, 40.05], [-12.43, -0.07, 39.27], [-11.92, 1.73, 37.14], [-14.19, 0.38, 37.13], [-5.62, 3.98, 35.01], [-12.44, -0.13, 34.23], [-14.26, 0.3, 32.68], [-11.98, 1.67, 32.14], [-5.37, -1.88, 44.51], [-7.63, -3.23, 44.5], [-7.13, -1.43, 42.34], [-11.93, 1.73, 41.62], [-6.63, 0.38, 40.05], [-5.37, -1.88, 39.27], [-4.86, -0.07, 37.14], [-7.13, -1.43, 37.13], [-7.64, -3.24, 35.02], [-5.36, -1.84, 34.24], [-7.08, -1.38, 32.64], [-4.8, -0.05, 31.91], [-9.91, -4.59, 44.51], [-3.09, -0.53, 44.5], [-2.59, 1.28, 42.34], [-7.38, 4.43, 41.62], [-11.17, -2.33, 40.05], [-9.91, -4.58, 39.27], [-9.4, -2.78, 37.14], [-2.59, 1.28, 37.13], [-3.1, -0.51, 35.0], [-9.92, -4.62, 34.21], [-2.57, 1.31, 32.66], [-9.32, -2.8, 32.03]], "relaxed_positions_A": [[-6.06, -0.94, 6.69], [-4.54, -2.62, 7.71], [-12.11, 0.96, 8.39], [-4.54, -1.79, 9.88], [-12.11, 0.01, 10.69], [-10.59, 1.75, 11.52], [-6.05, -0.92, 12.95], [-4.54, -2.71, 13.78], [-12.11, 0.92, 14.6], [-4.54, -1.78, 16.05], [-12.11, 0.0, 16.87], [-10.6, 1.78, 17.7], [-6.05, -0.92, 19.14], [-4.54, -2.71, 19.97], [-12.11, 0.92, 20.8], [-4.54, -1.78, 22.24], [-12.11, 0.0, 23.07], [-10.6, 1.78, 23.9], [-6.06, -0.94, 25.33], [-4.54, -2.7, 26.18], [-12.12, 0.91, 27.03], [-4.55, -1.74, 28.44], [-12.15, 0.01, 29.34], [-10.57, 1.77, 29.98], [-3.03, -0.94, 6.69], [-7.57, 2.79, 7.71], [-9.08, 0.96, 8.39], [-7.57, 3.62, 9.88], [-9.08, 0.01, 10.69], [-7.57, 1.75, 11.52], [-3.03, -0.92, 12.95], [-7.57, 2.71, 13.78], [-9.08, 0.92, 14.6], [-7.57, 3.63, 16.05], [-9.08, 0.0, 16.87], [-7.57, 1.78, 17.7], [-3.03, -0.92, 19.14], [-7.57, 2.71, 19.97], [-9.08, 0.92, 20.8], [-7.57, 3.63, 22.24], [-9.08, 0.0, 23.07], [-7.57, 1.78, 23.9], [-3.03, -0.93, 25.33], [-7.56, 2.72, 26.15], [-9.08, 0.92, 27.0], [-7.58, 3.72, 28.36], [-9.04, -0.0, 29.25], [-7.53, 1.89, 29.88], [-6.06, 4.47, 6.69], [-4.54, 2.79, 7.71], [-6.05, 0.96, 8.39], [-4.54, 3.62, 9.88], [-6.05, 0.01, 10.69], [-4.54, 1.75, 11.52], [-6.05, 4.49, 12.95], [-4.54, 2.71, 13.78], [-6.05, 0.92, 14.6], [-4.54, 3.63, 16.05], [-6.05, 0.0, 16.87], [-4.54, 1.78, 17.7], [-6.05, 4.49, 19.14], [-4.54, 2.71, 19.97], [-6.05, 0.92, 20.8], [-4.54, 3.63, 22.24], [-6.05, 0.0, 23.07], [-4.54, 1.78, 23.9], [-6.05, 4.49, 25.34], [-4.54, 2.71, 26.17], [-6.05, 0.91, 26.99], [-4.55, 3.72, 28.4], [-6.09, 0.04, 29.29], [-4.5, 1.81, 29.95], [-12.11, -0.94, 6.69], [-10.6, -2.62, 7.71], [-3.03, 0.96, 8.39], [-10.59, -1.79, 9.88], [-3.03, 0.01, 10.69], [-10.59, -3.66, 11.52], [-12.11, -0.92, 12.95], [-10.6, -2.71, 13.78], [-3.03, 0.92, 14.6], [-10.6, -1.78, 16.05], [-3.03, 0.0, 16.87], [-10.6, -3.63, 17.7], [-12.11, -0.92, 19.14], [-10.6, -2.71, 19.97], [-3.03, 0.92, 20.8], [-10.6, -1.78, 22.24], [-3.03, 0.0, 23.07], [-10.6, -3.63, 23.9], [-12.12, -0.92, 25.34], [-10.61, -2.69, 26.15], [-3.02, 0.91, 26.99], [-10.61, -1.69, 28.37], [-3.02, -0.01, 29.28], [-10.67, -3.54, 29.95], [-9.08, -0.94, 6.69], [-7.57, -2.62, 7.71], [-9.08, -4.45, 8.39], [-7.57, -1.79, 9.88], [-9.08, -5.4, 10.69], [-7.57, -3.66, 11.52], [-9.08, -0.92, 12.95], [-7.57, -2.71, 13.78], [-9.08, -4.49, 14.6], [-7.57, -1.78, 16.05], [0.0, 0.0, 16.87], [-7.57, -3.63, 17.7], [-9.08, -0.92, 19.14], [-7.57, -2.71, 19.97], [-9.08, -4.49, 20.8], [-7.57, -1.78, 22.24], [0.0, 0.0, 23.07], [-7.57, -3.63, 23.9], [-9.08, -0.93, 25.33], [-7.57, -2.71, 26.17], [-9.1, -4.48, 27.02], [-7.54, -1.75, 28.42], [-9.1, -5.41, 29.34], [-7.6, -3.56, 30.01], [-4.36, 1.71, 44.62], [-6.62, 0.37, 44.61], [-6.13, 2.17, 42.45], [-4.86, -0.09, 41.73], [-5.62, 3.97, 40.16], [-4.36, 1.72, 39.38], [-12.94, -1.89, 37.25], [-6.12, 2.17, 37.24], [-6.63, 0.38, 35.12], [-4.36, 1.73, 34.27], [-6.12, 2.22, 32.75], [-12.96, -1.8, 31.9], [-8.91, -0.99, 44.62], [-11.16, -2.34, 44.61], [-10.67, -0.54, 42.45], [-9.41, -2.79, 41.73], [-10.16, 1.27, 40.16], [-8.9, -0.99, 39.38], [-8.39, 0.82, 37.25], [-10.67, -0.53, 37.24], [-11.17, -2.35, 35.11], [-8.91, -0.99, 34.29], [-10.66, -0.57, 32.63], [-8.4, 0.81, 32.09], [-7.9, 2.62, 44.62], [-10.15, 1.27, 44.61], [-9.66, 3.07, 42.45], [-8.4, 0.82, 41.73], [-3.1, -0.54, 40.16], [-7.89, 2.62, 39.38], [-7.39, 4.42, 37.25], [-9.66, 3.07, 37.24], [-10.16, 1.27, 35.12], [-7.89, 2.64, 34.27], [-9.67, 3.09, 32.76], [-7.47, 4.44, 31.82], [-12.44, -0.09, 44.62], [-5.61, 3.97, 44.61], [-14.2, 0.36, 42.45], [-12.94, -1.89, 41.73], [-7.64, -3.24, 40.16], [-12.43, -0.09, 39.38], [-11.93, 1.72, 37.25], [-14.2, 0.37, 37.24], [-5.62, 3.97, 35.12], [-12.41, -0.12, 34.28], [-14.25, 0.29, 32.77], [-11.99, 1.68, 32.18], [-5.37, -1.89, 44.62], [-7.63, -3.24, 44.61], [-7.14, -1.44, 42.45], [-11.93, 1.72, 41.73], [-6.63, 0.37, 40.16], [-5.37, -1.89, 39.38], [-4.86, -0.08, 37.25], [-7.13, -1.44, 37.24], [-7.64, -3.25, 35.12], [-5.37, -1.86, 34.31], [-7.1, -1.38, 32.67], [-4.81, -0.06, 31.97], [-9.91, -4.6, 44.62], [-3.09, -0.54, 44.61], [-2.59, 1.26, 42.45], [-7.39, 4.42, 41.73], [-11.17, -2.34, 40.16], [-9.91, -4.59, 39.38], [-9.4, -2.79, 37.25], [-2.59, 1.27, 37.24], [-3.1, -0.53, 35.1], [-9.92, -4.62, 34.3], [-2.58, 1.3, 32.76], [-9.35, -2.82, 32.12]], "largest_force_eV_per_A": 0.044}, "notes_on_the_results": {"warnings": ["The Fermi level has reached r²SCAN's own conduction band, whose carriers hold it back, so the barriers are less sure. The edges are read just behind the relaxed atoms."]}, "run_times": ["structure search with the learned potential PET-MAD and D3 (192 atoms): 237 s on 16 vCPUs (Intel Xeon).", "r²SCAN+rVV10 potentials and edges of a bulk crystal in our DFT code (6 atoms): 11 s on 16 vCPUs (Intel Xeon).", "HSE06 band edges of a bulk crystal in our DFT code (6 atoms): 9 s on 16 vCPUs (AMD EPYC).", "r²SCAN+rVV10 relaxation of a slab in our DFT code, 7 runs (72 to 192 atoms): 25 to 1,924 s each on 16 vCPUs (AMD EPYC, Intel Xeon).", "r²SCAN+rVV10 single point of a slab in our DFT code, 3 runs (192 atoms): 336 to 443 s each on 60 vCPUs (AMD EPYC, Intel Xeon).", "r²SCAN+rVV10 single point of a slab in our DFT code, 4 runs (72 to 120 atoms): 75 to 371 s each on 16 vCPUs (Intel Xeon)."]}